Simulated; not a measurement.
{"property": "segregation of a dopant, solute or vacancy to a planar fault", "host": "NiAl", "host_structure": "B2", "fault": "antiphase boundary on (1 1 0), with a shift of 1/2[1 -1 1]", "guest": "Si on a site of Al", "series": ["Guests on sites of Al at the antiphase boundary on (1 1 0), with a shift of 1/2[1 -1 1] in B2 NiAl"], "definition": "A segregation energy is that of the cell with the guest at a site, less that with it at the reference, 11.2 Å from the fault's middle. A negative one means that the fault binds the guest. As the clean fault relaxed, its two sides moved 0.8 Å sideways from the ideal structure's.", "method": "r²SCAN, with plane waves and PAW, in a fixed periodic cell of 144 sites, in which the faults lie 24 Å apart and the guest 8.1 Å from its images. The learned potential PET-MAD, which knows no charge, relaxed 15 starts, with the guest or its neighbours pushed off each site. r²SCAN relaxed every atom, from each ideal site, keeping each start's symmetry. The plane waves faded out smoothly about a cutoff of 480 eV, with Gaussian smearing of 0.2 eV, and energies are taken to zero width. It was relaxed on 3×3×1 k-points, and its energy is on 9×8×2. The DFT code's search for lower electronic states ran on each final structure, on the coarser mesh, and included magnetic ones. PBEsol and RPBE repeated the main sites as single points on r²SCAN's structures, at 360 and 360 eV. The structures were scaled by 0.999 for PBEsol and 1.018 for RPBE, which brings the pure host to that functional's own volume. There is no spin–orbit coupling, and no vibration or temperature. Neighbours are listed out to 3.03 Å, or to 1.22 times the nearest one's distance if that is more.", "known_errors": "These segregation energies haven't been checked against measurements. Wider or longer cells, or denser k-meshes, moved the energies of ten substitutional solutes in nonmagnetic elemental metals by 0.005 eV (5%) on average, and at most by 0.02. Larger cells weren't tried in compounds. A search with three times the starts and no symmetry changed one of 13 cases drawn at random, none of them an interstitial, by over 0.01 eV. That was Ni in TiN, by 0.06, which can leave its site in several directions. A metal's expansion is an estimate, corrected by the finer mesh's stress and a guessed stiffness, and can differ by 0.05 Å from its relaxed structure's.", "segregation_energy_on_the_site_nearest_the_fault's_middle_eV": {"r2SCAN": -0.187, "PBEsol": -0.185, "RPBE": -0.189}, "agreement": "The methods agree on the sign. They span 0.004, or 2% of their mean size.", "sites": [{"height_ang": -1.08, "segregation_energy_eV": {"r2SCAN": -0.187, "PBEsol": -0.185, "RPBE": -0.189}, "r2SCAN": {"without_the_guest": {"neighbours_ang": "2 Ni at 2.449, 2 Ni at 2.477, 2 Ni at 2.484, 1 Ni at 2.497, 2 Al at 2.736, 2 Al at 2.827, 2 Al at 2.864", "bader_charge_e": 1.84}, "neighbours_ang": "2 Ni at 2.362, 4 Ni at 2.414, 1 Ni at 2.418, 2 Al at 2.736, 1 Al at 2.845, 1 Al at 2.851, 2 Al at 2.878", "move_off_the_site_ang": 0.02, "bader_charge_e": 0.01, "segregation_on_the_coarser_mesh_eV": -0.202}}, {"height_ang": -3.05, "segregation_energy_eV": {"r2SCAN": -0.028, "PBEsol": -0.025, "RPBE": -0.025}, "r2SCAN": {"without_the_guest": {"neighbours_ang": "2 Ni at 2.468, 6 Ni at 2.481, 2 Al at 2.827, 3 Al at 2.863, 1 Al at 2.890", "bader_charge_e": 1.96}, "neighbours_ang": "2 Ni at 2.378, 2 Ni at 2.399, 3 Ni at 2.408, 1 Ni at 2.412, 2 Al at 2.846, 2 Al at 2.881, 1 Al at 2.894, 1 Al at 2.926", "move_off_the_site_ang": 0.02, "bader_charge_e": 0.19, "segregation_on_the_coarser_mesh_eV": -0.044}}, {"height_ang": -5.09, "segregation_energy_eV": {"r2SCAN": -0.002}, "r2SCAN": {"without_the_guest": {"neighbours_ang": "4 Ni at 2.478, 4 Ni at 2.482, 3 Al at 2.859, 2 Al at 2.864, 1 Al at 2.890", "bader_charge_e": 1.93}, "neighbours_ang": "4 Ni at 2.397, 4 Ni at 2.405, 3 Al at 2.880, 1 Al at 2.884, 1 Al at 2.897, 1 Al at 2.916", "move_off_the_site_ang": 0.01, "bader_charge_e": 0.16, "segregation_on_the_coarser_mesh_eV": -0.006}}, {"height_ang": -9.14, "segregation_energy_eV": {"r2SCAN": -0.007}, "r2SCAN": {"without_the_guest": {"neighbours_ang": "8 Ni at 2.479, 5 Al at 2.864, 1 Al at 2.869", "bader_charge_e": 1.94}, "neighbours_ang": "4 Ni at 2.392, 4 Ni at 2.404, 2 Al at 2.882, 3 Al at 2.891, 1 Al at 2.899", "move_off_the_site_ang": 0.0, "bader_charge_e": 0.18, "segregation_on_the_coarser_mesh_eV": -0.015}}, {"height_ang": -11.16, "role": "the reference", "stands_at_eV": 0.0, "r2SCAN": {"without_the_guest": {"neighbours_ang": "8 Ni at 2.481, 6 Al at 2.864", "bader_charge_e": 1.94}, "neighbours_ang": "6 Ni at 2.399, 2 Ni at 2.403, 2 Al at 2.882, 4 Al at 2.892", "move_off_the_site_ang": 0.0, "bader_charge_e": 0.17}}], "relaxation_volume_at_the_reference_from_the_cell's_pressure_r2SCAN_ang3": -2.0, "clean_fault_r2SCAN": {"energy_mJ_per_m2": 550, "expansion_along_the_normal_ang": 0.09, "volume_for_each_site_ang3": 11.79}, "perfect_crystal_r2SCAN": {"space_group": "Pm-3m (221)", "unstrained_cell_to_which_the_indices_refer": {"a_ang": 2.864, "b_ang": 2.864, "c_ang": 2.864, "alpha": 90.0, "beta": 90.0, "gamma": 90.0}, "bulk_modulus_at_fixed_shape_and_sites_GPa": 176}, "structures_r2SCAN": {"about": "The atoms are those nearest the guest, in Å from it, with z along the fault's normal.", "cell_ang": [[0.0, 8.1, 0.0], [-8.592, 0.0, 0.0], [-1.432, -2.842, 24.389]], "at_a_height_of_-1.08_ang": ["Si 0.000 0.000 0.000", "Ni -1.389 -0.004 -1.911", "Ni 1.389 -0.003 -1.911", "Ni -1.388 1.973 0.037", "Ni 1.390 1.973 0.037", "Ni -1.378 -1.983 0.036", "Ni 1.379 -1.983 0.036", "Ni 0.002 1.193 2.104", "Al -1.425 -0.802 2.193", "Al 1.430 -0.802 2.193", "Al 0.000 2.036 -1.987", "Al 0.001 -2.040 -1.992", "Al -2.878 -0.004 0.018", "Al 2.879 -0.004 0.018", "Ni 0.002 -2.838 2.174", "Ni -2.875 1.228 2.167", "Ni 2.878 1.228 2.166", "Al 0.000 0.017 -3.992", "Al 2.859 2.020 -1.959", "Al -2.858 2.020 -1.960", "Al -2.859 -2.025 -1.959", "Al 2.860 -2.024 -1.959", "Al 0.001 4.049 0.007", "Al -1.429 3.233 2.194", "Al 1.433 3.233 2.194", "Ni 0.002 -0.812 4.175", "Ni -2.848 -2.818 2.152", "Ni 2.851 -2.818 2.153", "Al -1.425 1.214 4.158", "Al 1.429 1.214 4.159"], "at_the_reference": ["Si 0.000 0.000 0.000", "Ni -1.380 -0.003 1.961", "Ni 1.379 0.000 -1.961", "Ni 1.380 -0.003 1.961", "Ni -1.379 0.000 -1.962", "Ni 1.379 -1.966 0.002", "Ni -1.379 -1.966 0.001", "Ni -1.379 1.967 0.002", "Ni 1.379 1.968 0.002", "Al 2.882 0.000 -0.001", "Al -2.882 0.000 -0.001", "Al 0.000 2.044 2.043", "Al 0.000 -2.047 2.043", "Al 0.000 -2.045 -2.045", "Al 0.000 2.046 -2.045", "Al 2.858 2.021 2.015", "Al -2.858 2.021 2.015", "Al 0.000 0.002 -4.040", "Al 2.858 -2.024 2.015", "Al 2.858 -2.021 -2.017", "Al -2.858 -2.024 2.015", "Al -2.858 -2.022 -2.017", "Al 2.858 2.023 -2.017", "Al -2.858 2.023 -2.017", "Al -0.001 0.005 4.043", "Al 0.000 -4.050 -0.002"]}, "run_times": ["r²SCAN relaxation of the perfect crystal, in the DFT code (2 atoms): 16 s on 8 vCPUs (AMD EPYC).", "a search of a boundary's structures on the learned potential PET-MAD (24 atoms): 40 s on 16 vCPUs (AMD EPYC).", "r²SCAN relaxation of a fault, with single points of it and of the perfect crystal, in the DFT code (24 atoms): 543 s on 16 vCPUs (AMD EPYC).", "a search of a guest's sites and forms on the learned potential PET-MAD (144 atoms): 62 s on 16 vCPUs (AMD EPYC).", "r²SCAN runs of the wide cell without a guest, in the DFT code, 2 runs (144 atoms): 371 to 497 s each on 16 vCPUs (AMD EPYC).", "r²SCAN relaxation and single point of a guest at one site, in the DFT code, 5 runs (144 atoms): 802 to 1,362 s each on 32 vCPUs (AMD EPYC, Intel Xeon).", "PBEsol search for the perfect crystal's volume, in the DFT code (2 atoms): 5 s on 8 vCPUs (AMD EPYC).", "PBEsol single points on r²SCAN's structures, in the DFT code, 3 runs (144 atoms): 598 to 774 s each on 16 vCPUs (AMD EPYC, Intel Xeon).", "RPBE search for the perfect crystal's volume, in the DFT code (2 atoms): 7 s on 8 vCPUs (AMD EPYC).", "RPBE single points on r²SCAN's structures, in the DFT code, 3 runs (144 atoms): 564 to 815 s each on 16 vCPUs (AMD EPYC, Intel Xeon)."]}